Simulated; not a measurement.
{"reaction": "CuI + SiH2Cl2 → Cu(SiH2Cl)ClI", "what": "Oxidative addition in the gas: the metal inserts into the Si–Cl bond of SiH2Cl2.", "about": "One reaction of two uncharged molecules in the gas. The first is a precursor for atomic layer or chemical vapour deposition, a fragment of one or the product of its earlier exchanges, and the other a co-reactant, etchant, by-product or radical that it may meet. Such reactions run where doses overlap, and are only analogues of those on a surface. The reaction was listed by rule, so the same pair may react faster in another way, and its molecules may never have been made. Each is taken as a monomer, though some, such as BH3 and many of Al's, dimerise. Formulas show which atoms are joined, and no multiple bonds.", "method": {"program": "PySCF 2.15.1, in Gaussian basis sets with density fitting. Elements beyond Kr have scalar-relativistic core potentials, and lighter ones no relativity.", "search": "The learned potential OrbMol-v2 searched each molecule's shapes, conformers and spins. It sought the path from random guesses with the bonds half made, and by drawing the free molecules together, and followed each saddle down on both sides. Isomers of one complex are taken to interconvert freely.", "structures": "The lowest few forms of each molecule and the lowest path's saddles were relaxed in ωB97X-D3(BJ), in def2-TZVP with def2-SVP on C and H. So were that path's intermediates, and the reactants' complex and the deepest one where the potential binds them by over 34 kJ/mol, in one whole spin. That functional also gave the harmonic vibrations (by finite differences), the dipoles, the Mayer bond orders and the Hirshfeld charges, whose free atoms are spherical, spin-restricted Hartree–Fock ones.", "energies": "Single points on those structures in def2-TZVPD, with no counterpoise correction. ωB97M-V is the main method, and each molecule has the spin that is lowest in it. Open shells are unrestricted, and so is a singlet saddle, pair's complex or molecule with a partly filled d shell, where ωB97X-D3(BJ) finds that lower. Those states were tested for stability only in that functional, from which the others start. The d⁰ molecules of Cr, Ru and Os were tested too, unless a doubt says otherwise, but are taken as open shells only where all four functionals prefer that by 8 kJ/mol or more, since exact exchange favours it. Other singlet molecules are restricted and untested. r²SCAN has no exact exchange, and usually puts barriers too low. Spin–orbit coupling is left out, but for the levels of free O, OH and halogen atoms, which are from separate first-order PBE0 runs in our DFT code.", "CCSD(T)": "On restricted Hartree–Fock orbitals with a frozen core, in def2-TZVPP, plus MP2's change on going to def2-QZVPP. It isn't extrapolated to a complete basis. Transition metals' outer s and p shells, and the d shells of Ga to Br and In to I, are correlated in these valence bases with no counterpoise correction, which overbinds their saddles and complexes (by up to 26 kJ/mol, or 39%, in a few tests in MP2).", "thermal_terms": "Ideal gases at 1 bar, of rigid rotors with unscaled harmonic vibrations, each in one conformer. The entropy of modes under about 100 cm⁻¹ is damped by Grimme's formula. All the methods share these terms.", "rates": "Transition-state theory from the free reactants over each saddle, with Eckart's tunnelling. That is in series with their meeting, as hard spheres 5 Å across, and with the products' parting, by detailed balance with such a meeting (or for a single product, with its falling apart at kT/h). They're forward rates, in the limit of high pressure, with any complex in a steady state. An error of 10 kJ/mol changes one eightfold at 300 °C. The shared entropies' error can be tenfold too, and isn't in the spread."}, "known_errors": ["Against measurements on small molecules, ωB97M-V missed three of our five marks. Its reaction enthalpies are off by 7 kJ/mol on average (8%) in 27 cases with no transition metal, which passed, and by 20 (24%) in 14 with one, which missed. Its 16 rates of abstraction are off threefold on average, which passed. Its 12 other rates are off twentyfold, and their changes between like cases by 106%, which missed. The worst are its only two of transition metals: Ti(NMe2)4 with NH3 is ten million times too slow, for no known reason, and Fe(CO)4 with H2, which changes spin, 20,000 times too fast. Its 20 activation energies are off by 7 kJ/mol (42%), which missed. In that order CCSD(T), which lacks that Ti case, is off by 6%, 16%, elevenfold, eightfold and 21%. Four more cases have no calculated rate. Nearly all the rates are of silanes and germanes, and none is of Mo, W, Ru, Rh or Ir, nor of an exchange between centres, a silylation, an addition to an oxo or a transfer of O.", "In 47 random cases with a rate, most of them small, a separate search from other random starts gave one over ten times higher in 1 (2%), by 300,000 times, and over ten times lower in 2.", "DFT refines only the potential's lowest saddle for a stage, unless that fails. "], "caution": "Some of these results are doubtful; see the notes after them.", "molecules": {"CuI": {"spin": "singlet", "charges_e": ["Cu +0.36"], "dipole_D": 5.15, "symmetry_number": 1}, "SiH2Cl2": {"spin": "singlet", "reacting_bonds": ["Si–Cl 2.04 Å, order 1.18"], "charges_e": ["Si +0.35"], "dipole_D": 1.23, "symmetry_number": 2}, "Cu(SiH2Cl)ClI": {"spin": "triplet", "reacting_bonds": ["Cu–Si 2.33 Å, order 0.68", "Cu–Cl 2.11 Å, order 0.94"], "charges_e": ["Cu +0.30"], "dipole_D": 4.14, "symmetry_number": 1}}, "the_parted_bond_in_the_product": "Si–Cl 3.44 Å, order 0.09", "reaction_enthalpy_at_298_K_kJ_mol": {"ωB97M-V": 202.4, "PW6B95-D3(BJ)": 186.3, "PBE0-D3(BJ)": 176.1, "r²SCAN-D4": 129.3, "CCSD(T)": 199.8, "range": "73.1 kJ/mol, 41% of their mean size", "signs": "agree"}, "of_which_zero_point_kJ_mol": -2.8, "reaction_entropy_at_298_K_J_mol_K": -120.7, "ωB97M-V_reaction_free_energy_at_1_bar_kJ_mol": {"100 °C": 248.5, "200 °C": 261.8, "300 °C": 275.2, "400 °C": 288.5}, "paths": [{"whole_spin": "singlet", "tries": 240, "path": "None was found, which doesn't show that the reaction is slow.", "lowest_complexes_found": [{"what": "the reactants' complex", "enthalpy_over_the_free_reactants_at_298_K_kJ_mol": {"ωB97M-V": -71.8, "PW6B95-D3(BJ)": -73.1, "PBE0-D3(BJ)": -78.0, "r²SCAN-D4": -95.5, "range": "23.7 kJ/mol, 30% of their mean size", "signs": "agree"}, "entropy_at_298_K_J_mol_K": -135.7, "parting": ["Si–Cl 2.11 Å, order 0.92"], "forming": ["Cu–Si 2.89 Å, order 0.09", "Cu–Cl 2.24 Å, order 0.48"], "charge_on_the_first_reactants_atoms_e": -0.15}]}, {"whole_spin": "triplet", "tries": 192, "path": "The lowest found. A lower one may exist.", "stages": [{"saddle_between": "the reactants' complex and the product, by descents in DFT", "imaginary_mode_cm-1": "72i", "enthalpy_over_the_free_reactants_at_298_K_kJ_mol": {"ωB97M-V": 221.9, "PW6B95-D3(BJ)": 194.8, "PBE0-D3(BJ)": 183.1, "r²SCAN-D4": 129.7, "CCSD(T)": 219.4, "range": "92.2 kJ/mol, 49% of their mean size", "signs": "agree"}, "of_which_zero_point_kJ_mol": -5.4, "entropy_at_298_K_J_mol_K": -119.8, "parting": ["Si–Cl 3.20 Å, order 0.11"], "forming": ["Cu–Si 2.64 Å, order 0.25", "Cu–Cl 2.15 Å, order 0.84"], "other_bonds_between_the_two": ["Cu–Cl 2.47 Å, order 0.32"], "charge_on_the_first_reactants_atoms_e": 0.25, "spin_on_them": 0.97, "structure_Å": "Cu 0.00 0.00 0.00; I 0.75 0.89 -2.08; Cl 0.73 0.80 1.85; Si 0.43 -2.31 1.19; H 0.57 -2.40 2.66; H 0.62 -3.63 0.53; Cl -1.56 -1.76 0.76"}]}], "rates": {"whole_spin": "triplet", "caution": "The singlet path has no rate, and may lie lower, so the real rate may be far higher than the one given.", "°C": [100, 200, 300, 400], "log10_rate_constant_cm3_per_molecule_and_s": {"ωB97M-V": [-43.9, -37.3, -33.0, -29.9], "PW6B95-D3(BJ)": [-40.1, -34.3, -30.5, -27.9], "PBE0-D3(BJ)": [-38.5, -33.0, -29.5, -27.0], "r²SCAN-D4": [-31.3, -27.4, -24.8, -23.0], "CCSD(T)": [-43.5, -37.0, -32.7, -29.7], "range": [12.6, 9.9, 8.2, 6.9]}, "ωB97M-V_log10_chance_per_collision": [-34.3, -27.8, -23.5, -20.5], "ωB97M-V_limited_at_300_°C_by": "a saddle", "ωB97M-V_tunnelling_factor_at_the_highest_saddle": [1.0, 1.0, 1.0, 1.0]}, "doubts": ["A single product has to lose its energy in collisions, so at a reactor's low pressure the rate can be far lower, or the product may fall apart in another way.", "The singlet path has no rate, and may lie lower, so the real rate may be far higher than the one given.", "Some of these results are doubtful; see the notes after them."], "notes_on_the_results": {"caution": ["No singlet minimum was found for Cu(SiH2Cl)ClI. In ωB97X-D3(BJ) every such start rearranged, the best to a form at least 271 kJ/mol lower, in which a new Cl–Si bond has formed. So the values below are for a high-lying triplet, and not for what the pair would really form."], "doubts": ["In ωB97X-D3(BJ) Cu(SiH2Cl)ClI has a singlet form at least 271 kJ/mol lower, in which a new Cl–Si bond has formed, so it may not last.", "CCSD(T) is unsure for the triplet saddle, whose T1 diagnostic is 0.060.", "The rate is the triplet path's, which the reactants in their lowest spins can reach only by a change of spin. That crossing wasn't calculated, and can make it far slower."]}, "run_times": ["search over shapes, conformers and spins, with the learned potential OrbMol-v2, 3 runs (2 to 7 atoms): 12 to 31 s each on 4 vCPUs (AMD EPYC, Intel Xeon).", "ωB97X-D3(BJ) relaxations and vibrations, and single points in four functionals, in PySCF, 2 runs (2 to 7 atoms): 67 to 1,851 s each on 16 vCPUs (AMD EPYC).", "ωB97X-D3(BJ) relaxations and vibrations, and single points in four functionals, in PySCF (5 atoms): 66 s on 4 vCPUs (AMD EPYC).", "search for a reaction's path, with the learned potential OrbMol-v2, 4 runs (7 atoms): 155 to 288 s each on 16 vCPUs (AMD EPYC).", "ωB97X-D3(BJ) relaxation of a complex, its vibrations, and single points in four functionals, in PySCF (7 atoms): 378 s on 8 vCPUs (Intel Xeon).", "ωB97X-D3(BJ) saddle search and vibrations, and single points in four functionals, in PySCF (7 atoms): 3,444 s on 8 vCPUs (AMD EPYC).", "CCSD(T) in a triple-zeta basis, and MP2 in that and a quadruple-zeta one, in PySCF, 2 runs (7 atoms): 5,909 to 7,019 s each on 16 vCPUs (AMD EPYC).", "CCSD(T) in a triple-zeta basis, and MP2 in that and a quadruple-zeta one, in PySCF, 2 runs (2 to 5 atoms): 63 to 81 s each on 4 vCPUs (AMD EPYC)."]}